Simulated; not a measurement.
{"material": "amorphous Si₄₁Al₃₁Sr₁₉Y₉ oxide", "family": "silicate, aluminate and oxynitride glasses", "design": {"Al": 31, "Mg": 0, "Sr": 19, "La": 0, "Y": 9, "Sc": 0, "Ta": 0, "Ti": 0, "nitrogen": 0}, "nominal_atomic_percent": {"Si": 15.71, "Al": 11.88, "Sr": 7.28, "Y": 3.45, "O": 61.69}, "method": "One small cell of this glass, which a learned potential quenched from the melt. r²SCAN in the DFT code relaxed the atoms without spin, in a cell whose volume the potential had set, and HSE06 was run on the result. A gap lies between a cell's highest filled and lowest empty levels at Γ, so tail and defect states count. The formation energy is from the elements' crystals and O₂ and N₂ molecules, with no correction. The quench is many orders of magnitude faster than any real melt's, and the glass has no hydrogen or pores, so a deposited film may be denser or lighter. This composition may crystallise or unmix when it is really melted.", "check_against_measurements": "None of these values has been checked against measurements.", "atoms_in_the_cell": {"Al": 9, "O": 47, "Si": 12, "Sr": 5, "Y": 3}, "shows_crystalline_order": false, "formation_energy_ev_per_atom": -3.183, "r2scan_gap_ev": 4.272, "hse06_gap_ev": 5.317, "relaxation": {"converged": true, "steps": 7, "energy_change_ev": -0.101, "largest_force_left_ev_per_angstrom": 0.047}, "structure_from_the_learned_potential": {"cubic_cell_side_angstrom": 10.227, "positions_angstrom": {"Al": [[6.912, 0.537, 1.012], [1.726, 2.845, 7.036], [0.25, 4.481, 1.65], [0.623, 2.851, 4.409], [5.051, 6.876, 4.941], [7.769, 2.052, 5.042], [5.886, 3.144, 7.291], [8.889, 3.134, 7.854], [1.828, 7.344, 5.792]], "O": [[1.34, 4.779, 0.271], [3.712, 0.644, 0.109], [6.379, 4.766, 7.79], [10.003, 6.143, 2.048], [6.484, 2.734, 4.036], [3.898, 3.052, 3.346], [0.75, 8.459, 2.143], [9.171, 2.81, 4.519], [6.864, 9.459, 7.279], [3.542, 5.83, 9.777], [2.132, 1.05, 6.854], [3.407, 6.648, 5.551], [6.408, 9.686, 2.288], [6.556, 7.251, 8.829], [1.183, 1.11, 4.401], [8.425, 6.781, 7.159], [8.481, 2.225, 9.313], [10.006, 9.834, 6.251], [0.094, 2.354, 7.345], [2.188, 9.071, 5.635], [5.091, 2.142, 8.511], [5.837, 1.922, 0.836], [5.737, 6.27, 1.142], [9.412, 4.766, 8.179], [3.032, 6.188, 1.997], [7.508, 2.591, 6.75], [8.964, 3.716, 1.245], [3.916, 8.197, 0.72], [4.784, 0.752, 4.078], [6.226, 6.893, 6.208], [2.532, 3.789, 8.256], [5.124, 5.531, 3.874], [4.699, 9.147, 8.659], [1.147, 3.645, 2.895], [7.293, 0.297, 4.716], [0.851, 6.771, 7.14], [0.53, 1.814, 0.414], [1.052, 6.761, 4.304], [7.026, 9.545, 9.966], [3.632, 3.249, 0.316], [2.034, 9.029, 9.422], [8.848, 7.839, 3.728], [8.46, 1.097, 1.443], [5.518, 8.564, 4.508], [9.787, 7.152, 9.427], [4.793, 2.622, 5.97], [1.752, 3.671, 5.487]], "Si": [[6.349, 8.88, 8.665], [9.2, 2.235, 0.562], [4.605, 2.023, 10.025], [0.073, 7.375, 3.156], [4.934, 2.4, 4.361], [1.232, 0.167, 5.742], [6.028, 9.913, 3.814], [9.789, 6.315, 8.017], [2.719, 4.378, 9.722], [3.552, 9.309, 9.819], [6.85, 6.27, 7.527], [4.195, 6.561, 0.936]], "Sr": [[6.355, 4.161, 2.135], [7.79, 7.576, 1.17], [4.366, 0.03, 6.492], [2.191, 1.396, 2.104], [0.124, 0.272, 8.688]], "Y": [[1.368, 7.214, 0.46], [8.196, 8.634, 5.7], [2.939, 5.021, 3.923]]}}, "structure_relaxed_by_dft": {"cubic_cell_side_angstrom": 10.227, "positions_angstrom": {"Al": [[6.883, 0.562, 1.022], [1.698, 2.872, 7.014], [0.266, 4.444, 1.623], [0.619, 2.865, 4.387], [5.053, 6.868, 4.944], [7.792, 2.054, 5.035], [5.9, 3.143, 7.289], [8.884, 3.159, 7.869], [1.816, 7.343, 5.791]], "O": [[1.351, 4.788, 0.249], [3.759, 0.621, 0.112], [6.409, 4.762, 7.817], [10.026, 6.103, 2.044], [6.477, 2.709, 4.054], [3.89, 3.04, 3.376], [0.722, 8.418, 2.15], [9.165, 2.838, 4.477], [6.84, 9.478, 7.273], [3.583, 5.8, 9.77], [2.093, 1.058, 6.837], [3.401, 6.666, 5.527], [6.354, 9.71, 2.286], [6.533, 7.271, 8.83], [1.176, 1.122, 4.374], [8.421, 6.797, 7.187], [8.502, 2.216, 9.313], [9.973, 9.847, 6.203], [0.07, 2.376, 7.316], [2.159, 9.079, 5.603], [5.128, 2.147, 8.535], [5.837, 1.972, 0.868], [5.772, 6.235, 1.153], [9.438, 4.779, 8.216], [3.064, 6.18, 1.994], [7.517, 2.605, 6.743], [8.962, 3.692, 1.251], [3.947, 8.165, 0.701], [4.773, 0.742, 4.12], [6.224, 6.884, 6.217], [2.526, 3.788, 8.24], [5.136, 5.506, 3.902], [4.659, 9.131, 8.618], [1.173, 3.63, 2.871], [7.316, 0.297, 4.696], [0.836, 6.809, 7.158], [0.533, 1.825, 0.442], [1.023, 6.747, 4.316], [6.944, 9.566, 9.967], [3.603, 3.223, 0.307], [2.037, 9.045, 9.455], [8.816, 7.788, 3.705], [8.45, 1.079, 1.434], [5.57, 8.553, 4.513], [9.782, 7.157, 9.46], [4.777, 2.624, 5.989], [1.746, 3.68, 5.467]], "Si": [[6.312, 8.893, 8.645], [9.198, 2.219, 0.565], [4.617, 2.03, 10.041], [0.048, 7.33, 3.159], [4.931, 2.397, 4.383], [1.206, 0.174, 5.704], [6.03, 9.929, 3.828], [9.79, 6.335, 8.041], [2.724, 4.374, 9.702], [3.565, 9.29, 9.824], [6.852, 6.279, 7.54], [4.232, 6.526, 0.928]], "Sr": [[6.483, 4.19, 2.222], [7.812, 7.587, 1.121], [4.3, 0.027, 6.485], [2.228, 1.43, 2.12], [0.166, 0.322, 8.664]], "Y": [[1.386, 7.207, 0.496], [8.168, 8.615, 5.676], [2.95, 5.024, 3.925]]}}, "run_times": ["a learned potential's quench at 7 K/ps in LAMMPS, 4 melts to a run, 4 runs (399 to 402 atoms): 4,333 to 4,568 s each on 4 vCPUs (AMD EPYC).", "a learned potential's quench of 6 small cells in LAMMPS (78 atoms): 253 s on 4 vCPUs (AMD EPYC).", "r²SCAN relaxation, 6 runs (76 to 81 atoms): 38 to 66 s each on 16 vCPUs (AMD EPYC, Intel Xeon).", "r²SCAN single point, 6 runs (76 to 81 atoms): 10 to 12 s each on 16 vCPUs (AMD EPYC, Intel Xeon).", "HSE06 single point, 6 runs (76 to 81 atoms): 18 to 26 s each on 16 vCPUs (AMD EPYC, Intel Xeon)."]}